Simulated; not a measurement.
{"property": "ideal tensile strength", "host": "NbN", "host_structure": "rock-salt", "load": "tension along [1 1 1]", "hydrostatic_pressure_GPa": -2, "series": ["The ideal strength of rock-salt NbN in tension along [1 1 1], by pressure"], "definition": "The crystal is stretched along [1 1 1], which is z, with its atoms and the other five stresses relaxed. The x axis is along [1 -1 0]. The pressure, which is negative in tension, is applied first and kept. Strains are from that state, and stresses are beyond it. The ideal strength is the first peak of the true stress against the engineering strain, along a path that keeps the cell's periodicity and the symmetry that the load leaves. It is an upper bound for a crystal with no defects, and real ones usually fail far below it.", "method": "r²SCAN, PBEsol and RPBE each relaxed the crystal and followed its own path, in VASP 6.6.1 (a patched build), in a cell of 2 atoms with 6,859 k-points and Methfessel–Paxton smearing of 0.2 eV. All values are from plane waves to 600 eV and the PAW datasets Nb_sv_GW and N_GW_new. Stresses were corrected for the basis's Pulay stress. An optimiser of ours relaxed whatever the load's symmetry leaves free, until what was left should change the stress by about 1% or 0.02 GPa, though a point, even the peak, can be some 6% high where the crystal is about to give way. The highest point was then nudged, within that symmetry, and relaxed again more tightly. A fall of under 2% or 0.12 GPa isn't counted as a peak. The peak is the highest calculated point, so its strain can be off by half a step, and its stress can be about 2% low. The runs had no spin, and at the highest stress a start from parallel moments found no lower state. There is no spin–orbit coupling, zero-point motion or temperature.", "known_errors": "Values of this sort haven't been checked against measurements. In a sample of cases, a finer k-mesh with less smearing moved most peaks by under 1%, but several metals' by up to 7%. Where a curve pauses, the mesh can also decide whether that pause counts as the first peak, and so change the value severalfold. Single points in a second code, our DFT code, on the same structures gave most peak stresses within 2%, and all over 1 GPa within 6%. A metal's first slope is less certain than its peak. ", "doubts": ["Some of these results are doubtful; see the notes after them."], "peak_stress_GPa": {"r2SCAN": 98.8, "PBEsol": 99.7, "RPBE": 86.9}, "agreement": "The methods span 12.8 GPa, or 13% of their mean size.", "strain_at_the_peak_percent": {"r2SCAN": 50.0, "PBEsol": 52.5, "RPBE": 50.0}, "how_the_path_ends": {"r2SCAN, PBEsol and RPBE": "The stress passes through a smooth peak."}, "earlier_instability": "Whether a distortion that the path forbids sets in earlier wasn't tested.", "unstrained_crystal": {"space_group": "Fm-3m (225)", "conventional_cell_to_which_the_indices_refer": {"r2SCAN": {"a_ang": 4.42}, "PBEsol": {"a_ang": 4.389}, "RPBE": {"a_ang": 4.452}}, "structure_r2SCAN": {"cell_ang": [[-1.563, -0.902, 2.552], [1.563, -0.902, 2.552], [0.0, 1.805, 2.552]], "atoms_ang": ["Nb 0.000 0.000 0.000", "N 0.000 0.000 3.828"]}}, "path_r2SCAN": {"columns": ["strain_percent", "stress_GPa", "enthalpy_meV_per_atom", "volume_change_percent", "strain_along_x_percent", "strain_along_y_percent", "the_Nb–N_bond_that_stretches_most_ang"], "rows": ["0.0 | 0.0 | 0.0 | 0.0 | 0.0 | 0.0 | 2.21", "1.0 | 1.79 | 0.6 | 0.2 | -0.4 | -0.4 | 2.212", "2.5 | 4.69 | 3.8 | 0.5 | -1.0 | -1.0 | 2.215", "5.0 | 9.99 | 15.8 | 1.1 | -1.9 | -1.9 | 2.221", "7.5 | 14.4 | 35.5 | 1.6 | -2.8 | -2.8 | 2.227", "10.0 | 18.0 | 61.3 | 2.1 | -3.6 | -3.6 | 2.235", "12.5 | 20.0 | 90.5 | 2.4 | -4.6 | -4.6 | 2.242", "15.0 | 25.2 | 124.5 | 3.1 | -5.3 | -5.3 | 2.252", "17.5 | 32.2 | 167.4 | 4.0 | -5.9 | -5.9 | 2.265", "20.0 | 40.0 | 220.8 | 5.0 | -6.4 | -6.4 | 2.279", "22.5 | 48.1 | 285.4 | 6.3 | -6.8 | -6.8 | 2.296", "25.0 | 56.2 | 361.4 | 7.7 | -7.2 | -7.2 | 2.313", "27.5 | 63.8 | 448.3 | 9.2 | -7.5 | -7.5 | 2.332", "30.0 | 70.5 | 544.9 | 10.6 | -7.7 | -7.7 | 2.35", "32.5 | 76.7 | 650.1 | 12.1 | -8.0 | -8.0 | 2.369", "35.0 | 82.4 | 763.4 | 13.8 | -8.2 | -8.2 | 2.39", "37.5 | 87.4 | 884.0 | 15.7 | -8.3 | -8.3 | 2.412", "40.0 | 91.6 | 1010.9 | 17.6 | -8.4 | -8.4 | 2.434", "42.5 | 94.9 | 1142.8 | 19.4 | -8.4 | -8.4 | 2.457", "45.0 | 97.1 | 1278.4 | 21.3 | -8.5 | -8.5 | 2.48", "47.5 | 98.4 | 1416.1 | 23.1 | -8.6 | -8.6 | 2.502", "50.0 | 98.8 | 1554.7 | 24.9 | -8.8 | -8.8 | 2.525", "52.5 | 98.8 | 1693.2 | 26.6 | -8.9 | -8.9 | 2.548", "55.0 | 98.4 | 1831.1 | 28.5 | -9.0 | -9.0 | 2.571", "57.5 | 97.4 | 1967.8 | 30.3 | -9.0 | -9.0 | 2.595", "60.0 | 95.6 | 2102.4 | 32.1 | -9.1 | -9.1 | 2.619"]}, "path_PBEsol_strain_percent_and_stress_GPa": "0.0 0.01; 1.0 1.92; 2.5 5.04; 5.0 10.7; 7.5 15.5; 10.0 19.5; 11.2 20.3; 12.5 21.5; 15.0 26.4; 17.5 33.2; 20.0 40.7; 22.5 48.6; 25.0 56.5; 27.5 63.9; 30.0 70.5; 32.5 76.6; 35.0 82.4; 37.5 87.5; 40.0 91.9; 42.5 95.3; 45.0 97.7; 47.5 99.0; 50.0 99.7; 52.5 99.7; 55.0 99.2; 57.5 97.8; 60.0 95.8", "path_RPBE_strain_percent_and_stress_GPa": "0.0 -0.02; 1.0 1.72; 2.5 4.51; 5.0 9.5; 7.5 13.7; 10.0 17.1; 12.5 19.2; 15.0 23.8; 17.5 30.1; 20.0 36.9; 22.5 44.1; 25.0 51.1; 27.5 57.7; 30.0 63.5; 32.5 68.7; 35.0 73.5; 37.5 77.7; 40.0 81.2; 42.5 83.9; 45.0 85.7; 47.5 86.6; 50.0 86.9; 52.5 86.7; 55.0 86.0; 57.5 84.6", "at_the_highest_stress_r2SCAN": {"space_group": "R-3m (166)", "stresses_xx_yy_zz_yz_xz_xy_GPa_tension_positive": [-0.02, -0.02, 98.8, 0.0, 0.0, 0.0], "bonds_in_the_cell_with_their_lengths_unstrained_and_here_ang": ["6 Nb–N: 2.21 to 2.52"], "structure": {"cell_ang": [[-1.426, -0.823, 3.828], [1.426, -0.823, 3.828], [0.0, 1.647, 3.828]], "atoms_ang": ["Nb 0.000 0.000 0.000", "N 0.000 0.000 5.742"]}}, "notes_on_the_results": {"doubts": ["In r²SCAN this structure is unstable, or nearly so, even with no load: its lowest phonon is 10.63i THz at q = (1, 0, 0), and its stiffness's least eigenvalue 65 GPa. So the values are those of a crystal that may distort only as far as its cell and symmetry allow.", "The peak is far out, so a distortion that the path forbids may well set in much earlier."]}, "run_times": ["r²SCAN relaxation of the crystal, in VASP, 2 runs (2 atoms): 55 to 236 s each on 16 vCPUs (AMD EPYC, Intel Xeon).", "r²SCAN relaxations along the path, in VASP, 2 runs (2 atoms): 478 to 1,246 s each on 16 vCPUs (AMD EPYC, Intel Xeon).", "r²SCAN single point at the peak, and a trial of moments, in VASP (2 atoms): 383 s on 16 vCPUs (AMD EPYC).", "r²SCAN phonons and stiffness of the unstrained crystal, in VASP (32 atoms): 1,717 s on 32 vCPUs (AMD EPYC).", "PBEsol relaxation of the crystal, in VASP (2 atoms): 24 s on 16 vCPUs (AMD EPYC).", "PBEsol relaxations along the path, in VASP (2 atoms): 688 s on 16 vCPUs (AMD EPYC).", "RPBE relaxation of the crystal, in VASP (2 atoms): 20 s on 16 vCPUs (Intel Xeon).", "RPBE relaxations along the path, in VASP (2 atoms): 753 s on 16 vCPUs (AMD EPYC)."]}